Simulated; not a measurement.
{"property": "nucleation of a metal on a surface: a small cluster, flat against heaped", "metal": "Bi", "atoms": 3, "substrate": "bare GaAs(110)", "series": ["Bi clusters on bare GaAs(110), by the number of atoms", "Clusters of 3 atoms on bare GaAs(110), by the metal", "Clusters of 3 Bi atoms, by the substrate"], "slab": "The slab was cut from the bulk crystal, with 5 atomic layers and a bare, relaxed back. The lowest 2 are held. Its cell has 60 atoms.", "method": "Plane-wave PAW DFT in our DFT code, with a dipole correction, a 2×2 k-mesh shifted off Γ and 0.03 eV of Gaussian smearing, from which the energies are extrapolated to none. r²SCAN+rVV10 (cutoff 450 eV) chose the structures. PBEsol (420 eV) and rev-vdW-DF2 (420 eV) relaxed those again wherever they give a value, with no wider search. All are on r²SCAN+rVV10's lattice. In our DFT code each final energy had a search for lower electronic states with collinear spins, which doesn't try every magnetic order. There is no spin–orbit, zero-point or thermal term, and no vibrations were calculated. The free atom is in each method's lowest state, which needn't be the real atom's.", "search": "The learned potentials PET-MAD-S v1.6.0 and PET-OMat-S v1.0.0 (with D3) and a third one relaxed 370 random, grown and altered starts, and any that split or came within 4.3 Å of its periodic image was dropped. r²SCAN+rVV10 at 450 eV on a 1×1 k-mesh shifted off Γ began to relax 16 of their low structures, and went on with 8, of which 2 had the full settings. A potential also chose some of the relaxations' steps, but every structure here ends on DFT's own forces (at most 0.06 eV/Å, or 0.08 in the other relaxed methods).", "definitions": "A cluster is heaped if an atom sits on top of others, or stands over 1.2 Å above one and clearly further from the slab, so an upright one counts. Any other is called flat, and can be tilted, puckered or even three-dimensional. Either may be a saddle. One under which a bond of the slab has parted counts apart, as reacted. Reactions, alloying and defects weren't searched for. But for their difference, the energies are of the lower of flat and heaped, and a positive binding is a gain.", "known_errors": "This method missed our own marks against measurements. In r²SCAN+rVV10, dimers' binding on metals had a median error of 47% (0.09 eV; always guessing the measured median gives 34%), too strong in 6 of 14, with the right sign in 10 of 11 changes over 0.1 eV. Lone atoms' binding, nearly all on metals, had a median error of 26% (0.53 eV; always guessing the measured median gives 15%), too strong in 21 of 26, with the right sign in 48 of 62 changes over 0.1 eV. Whether the flat cluster of six is the lower gave the observed wetting in 50 of 59 pairs, and wrongly said 'wets' in 9 and 'does not wet' in 0, while guessing that metals alone are wetted gets 50. No nitride, silica or passivated face was among these. A search of twice the effort from another seed, on 25 random pairs of this sort, ended over 0.1 eV lower for 8 of 129 structures and as much higher for 1 (by at most 1.2 eV, or 11% of that one's binding against free atoms). It found 6 forms that the first hadn't, and missed 3. With a denser mesh (and a metal one layer thicker) or a wider sheet, the binding per atom of 12 clusters of four against free atoms moved by at most 0.09 eV (2%). Heaped less flat moved by at most 0.11 eV (10% of its mean size), but for one case whose new search missed the lowest heap, by 2.0 eV.", "energies_eV": {"heaped less flat, for the whole cluster (positive if flat is lower)": {"r²SCAN+rVV10": 0.75, "rev-vdW-DF2": 0.65}, "binding per atom, against lone adatoms": {"r²SCAN+rVV10": 0.52, "PBEsol": 0.47, "rev-vdW-DF2": 0.44}, "binding of the last atom, against a lone adatom": {"r²SCAN+rVV10": 0.93, "PBEsol": 0.74, "rev-vdW-DF2": 0.74}, "binding per atom, against free atoms": {"r²SCAN+rVV10": 2.29, "PBEsol": 2.6, "rev-vdW-DF2": 2.49}}, "agreement_on_the_sign": {"heaped less flat, for the whole cluster (positive if flat is lower)": "all 2 methods agree", "binding per atom, against lone adatoms": "all 3 methods agree"}, "changes_of_form": ["In PBEsol the heaped cluster became flat."], "structures_in_r²SCAN+rVV10": {"surface_cell_ang": [[11.98, 0.0], [0.0, 11.3]], "flat": {"shape": "planar", "raised_atoms": 0, "distances_between_neighbours_ang": [3.01, 3.02], "each_atom's_nearest_in_the_slab_ang": ["Ga 2.75", "As 2.83, Ga 2.84", "As 2.71"], "heights_over_the_clean_slab's_highest_atom_but_H_ang": [2.25, 1.61, 2.21], "largest_move_of_a_slab_atom_but_H_ang": 0.71, "bader_charge_e": 0.31, "atoms'_Hirshfeld_moments_muB": [0.0, 0.1, 0.8], "moment_of_the_cell_muB": 1.0, "highest_filled_and_lowest_empty_level_on_the_mesh_from_the_vacuum_eV": [-4.91, -3.79], "binding_within_the_cluster_lifted_off_and_frozen_eV": 3.29, "binding_of_that_frozen_cluster_to_the_slab_eV": 3.58, "distance_to_its_periodic_image_ang": 7.5, "atoms_from_its_middle_ang": ["Bi -1.26 -0.54 0.23", "Bi 1.42 -1.73 -0.41", "Bi -0.16 2.27 0.18"], "nearest_slab_atoms_ang": ["As 0.31 1.70 -2.42", "Ga -1.78 0.39 -2.30", "As 0.47 -3.69 -2.22", "Ga 2.30 0.24 -2.26"]}, "heaped": {"shape": "planar", "raised_atoms": 1, "distances_between_neighbours_ang": [2.89, 2.91], "each_atom's_nearest_in_the_slab_ang": ["Ga 2.71", "As 2.69", "As 4.08"], "heights_over_the_clean_slab's_highest_atom_but_H_ang": [2.06, 1.88, 3.62], "largest_move_of_a_slab_atom_but_H_ang": 0.68, "bader_charge_e": 0.17, "atoms'_Hirshfeld_moments_muB": [0.5, 0.6, -0.4], "moment_of_the_cell_muB": 1.0, "highest_filled_and_lowest_empty_level_on_the_mesh_from_the_vacuum_eV": [-4.93, -3.99], "binding_within_the_cluster_lifted_off_and_frozen_eV": 3.4, "binding_of_that_frozen_cluster_to_the_slab_eV": 2.72, "distance_to_its_periodic_image_ang": 7.2, "atoms_from_its_middle_ang": ["Bi 1.03 -2.15 -0.46", "Bi -0.88 2.18 -0.64", "Bi -0.15 -0.03 1.10"], "nearest_slab_atoms_ang": ["As -0.62 0.73 -2.88", "Ga 1.45 -0.67 -2.69"]}}, "lone_adatom": {"binding_against_the_free_atom_eV": {"r²SCAN+rVV10": 1.77, "PBEsol": 2.13, "rev-vdW-DF2": 2.05}, "in_r²SCAN+rVV10": {"each_atom's_nearest_in_the_slab_ang": ["As 2.85, Ga 2.95, Ga 2.95"], "heights_over_the_clean_slab's_highest_atom_but_H_ang": [1.12], "largest_move_of_a_slab_atom_but_H_ang": 0.38, "bader_charge_e": 0.15, "atoms'_Hirshfeld_moments_muB": [0.6], "moment_of_the_cell_muB": 1.0, "highest_filled_and_lowest_empty_level_on_the_mesh_from_the_vacuum_eV": [-5.02, -4.22]}}, "free_atom's_unpaired_electrons": {"r²SCAN+rVV10": 3.0, "PBEsol": 3.0, "rev-vdW-DF2": 3.0, "HSE06+D3(BJ)": 3.0, "r²SCAN+rVV10 in VASP": 3.0}, "clean_slab_in_r²SCAN+rVV10": {"band_edges_from_the_vacuum_on_a_2x2_mesh_through_Gamma_eV": [-5.17, -4.16]}, "other_runs": "Those of the lone adatom, the clean slab and the other references are in this pair's record of two atoms, and each smaller cluster's in its own.", "run_times": ["relaxations with a learned potential, and not DFT, 4 runs (63 atoms): 1 to 13 s each on one shared H100.", "search for a cluster's structures on the learned potential PET-MAD-S v1.6.0 (63 atoms): 227 s on 8 vCPUs (Intel Xeon).", "search for a cluster's structures on the learned potential PET-OMat-S v1.0.0 (63 atoms): 393 s on 8 vCPUs (AMD EPYC).", "r²SCAN+rVV10 points of a first look at a cluster, in our DFT code, 7 runs (63 atoms): 118 to 267 s each on 8 vCPUs (AMD EPYC, AMD EPYC 9755, Intel Xeon).", "r²SCAN+rVV10 points of a first look at a cluster (first steps chosen on PET-MAD-S v1.6.0, corrected to them), in our DFT code, 5 runs (63 atoms): 137 to 436 s each on 8 vCPUs (AMD EPYC, AMD EPYC 9755, Intel Xeon).", "r²SCAN+rVV10 points of a first look at a cluster (first steps chosen on PET-OMat-S v1.0.0, corrected to them), in our DFT code, 4 runs (63 atoms): 122 to 233 s each on 8 vCPUs (AMD EPYC, Intel Xeon).", "r²SCAN+rVV10 points that relax a cluster (first steps chosen on PET-OMat-S v1.0.0, corrected to them), in our DFT code, 2 runs (63 atoms): 188 to 269 s each on 8 vCPUs (AMD EPYC 9755).", "r²SCAN+rVV10 points that relax a cluster, in our DFT code, 2 runs (63 atoms): 142 to 148 s each on 8 vCPUs (AMD EPYC 9755, Intel Xeon).", "r²SCAN+rVV10 points that relax a cluster (first steps chosen on PET-MAD-S v1.6.0, corrected to them), in our DFT code (63 atoms): 197 s on 8 vCPUs (AMD EPYC 9755).", "r²SCAN+rVV10 points that relax a cluster, with the search for lower states, in our DFT code, 2 runs (63 atoms): 325 to 339 s each on 16 vCPUs (AMD EPYC).", "PBEsol points that relax a cluster, with the search for lower states, in our DFT code, 3 runs (63 atoms): 215 to 742 s each on 16 vCPUs (AMD EPYC, Intel Xeon).", "rev-vdW-DF2 points that relax a cluster, with the search for lower states, in our DFT code, 2 runs (63 atoms): 292 to 481 s each on 16 vCPUs (Intel Xeon).", "r²SCAN+rVV10 single points of a cluster lifted off its slab, with the search for lower states, in our DFT code, 2 runs (3 atoms): 120 to 248 s each on 8 vCPUs (AMD EPYC, Intel Xeon)."]}